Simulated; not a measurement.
{"material": "P-31m CdAs₂O₆(10-10) on Fm-3m Tl₂PtCl₆(100)", "family": "junctions of semiconductors and insulators", "design": {"substrate": "Tl2PtCl6", "film": "CdAs2O6", "fit": 1}, "method": "One abrupt interface between two stoichiometric slabs in vacuum, at 0 K, with the film strained to the substrate. Indices are on the axes of each space group's standard setting. Each crystal was relaxed beforehand in r²SCAN+rVV10 in VASP. The learned potential PET-MAD ranked its faces and endings, and with D3 chose the arrangement, and but for magnetic metals and some other magnets set the film's thinning and inner displacements and each slab's far face, which DFT holds as they are. r²SCAN+rVV10 in our DFT code (PAW, 480 eV, dipole correction) relaxed up to 6 Å on each side of the interface, and the same atoms of each slab alone, for up to three pairs of endings. The values are those of the pair with the highest work of separation less the cost of its two cuts, which is the potential's less what the bare slabs gain in DFT. Band edges are those of the unstrained bulk crystals in HSE06, plus any spin–orbit shift from r²SCAN in VASP, lined up by the atoms' potentials in each slab's middle, and followed to the interface along any field there.", "check_against_measurements": {"summary": "The valence offsets were compared with published measurements on 103 pairs, whatever face was measured, and the conduction offsets on 40, many of them derived from measured gaps. They were 0.91 and 0.93 eV off (root mean square). Half of the valence offsets were within 0.38 eV, but 19 missed by over 1 eV, and the worst by 3.9 eV. Sorted afterwards, those with a face that is said to be made neutral by a partly filled plane, or with a warning of a field, did no better than predicting no change, and those with a gap of over 6 eV were about 1.2 eV off. The work and the dipole are unchecked. About a fifth of the library was added after this comparison: most of its magnets, ordered alloys and semimetals, every crystal of over 24 atoms, and those with Pr, Nd or a noble gas.", "properties": {"valence offset": {"bar": "missed, with a mean error in a change of 0.92 eV, against a bar of 0.35 and 1.76 for predicting no change", "least_change_taken_as_resolved": "0.95 eV"}, "conduction offset": {"bar": "missed, with a mean error in a change of 0.70 eV, against a bar of 0.35 and 1.42 for predicting no change", "least_change_taken_as_resolved": "0.95 eV"}}}, "known_limit": "Our DFT code often warns that a k-mesh, which is shifted off Γ, lacks the crystal's symmetry. For 107 bulk crystals with that warning, the HSE06 gaps were within 0.1 eV of VASP's. Its effect on the slabs is untested.", "warnings": ["Nothing tests how far the two crystals would react in time, or whether this interface could be grown. Other faces, endings or oxygen contents can give very different values."], "caution": "Some of these results are doubtful; see the notes after them.", "substrate": {"formula": "Tl2PtCl6", "space_group": "Fm-3m", "lattice_lengths_A": [9.698, 9.698, 9.698], "face": "(100)", "cells_in_the_ending": 1, "outer_planes_before_relaxing": "TlCl, PtCl₄ at 2.4 Å (the cut goes through a plane of Tl₂Cl₂, and leaves it partly filled, with TlCl)", "on_the_relaxed_bare_face": "each element's outermost atom lies at a depth of 0.0 Å for Cl, 0.4 Å for Tl and 2.3 Å for Pt", "hse06_gap_eV": 2.56, "r2scan_rvv10_gap_without_spin_orbit_coupling_eV": 1.67, "spin_orbit_coupling_included": true, "bare_ionisation_energy_eV": 6.96, "bare_electron_affinity_eV": 4.4}, "film": {"formula": "CdAs2O6", "space_group": "P-31m", "lattice_lengths_A": [4.844, 4.844, 4.877], "face": "(10-10)", "cells_in_the_ending": 1, "outer_planes_before_relaxing": "AsO₂, CdO₂ at 1.6 Å, AsO₂ at 3.1 Å", "on_the_relaxed_bare_face": "each element's outermost atom lies at a depth of 0.0 Å for O, 1.0 Å for As and 2.0 Å for Cd", "note": "The lattice lengths are the unstrained crystal's, and the bare levels the strained film's.", "hse06_gap_eV": 4.22, "r2scan_rvv10_gap_without_spin_orbit_coupling_eV": 3.05, "spin_orbit_coupling_included": true, "bare_ionisation_energy_eV": 10.5, "bare_electron_affinity_eV": 6.28}, "fit": "2 cells of CdAs₂O₆(10-10) on 1 of Tl₂PtCl₆(100), with [1-21-3] along [011], in 47.0 Å² and 126 atoms; the film is strained by +0.1% and −0.6% in the plane and +0.2% along its normal", "values": {"valence_offset_eV": -3.7, "conduction_offset_eV": -2.04, "work_of_separation_J_per_m2": 0.2, "shortest_distance_across_A": 3.02, "interface_dipole_eV": -0.16, "alignment": "staggered (type II), with the lower conduction edge in CdAs₂O₆ and the higher valence edge in Tl₂PtCl₆"}, "standard_errors": {"valence_offset_eV": 0.2, "conduction_offset_eV": 0.2, "interface_dipole_eV": 0.2}, "definitions": {"valence_offset_eV": "The film's valence edge less the substrate's.", "conduction_offset_eV": "The film's conduction edge less the substrate's.", "work_of_separation_J_per_m2": "The energy to part the interface into two relaxed slabs, with the film still strained.", "shortest_distance_across_A": "The shortest distance between an atom of the substrate and one of the film.", "interface_dipole_eV": "How far joining raises the film's levels against the substrate's, from where a common vacuum level puts them.", "standard_errors": "Rough allowances for tied endings, a field in a slab, charge in r²SCAN's bands or a semimetal's gap on the k-mesh. They aren't statistical, and leave out the method's own error."}, "search": ["the learned potential PET-MAD, with D3's dispersion, relaxed 32 placings, and has a work of separation of 0.34 J/m² for this one", "Tl₂PtCl₆ ends, before relaxing and in one cell of its face, in TlCl, PtCl₄ at 2.4 Å (the cut goes through a plane of Tl₂Cl₂, and leaves it partly filled, with TlCl)", "CdAs₂O₆ ends, before relaxing and in one cell of its face, in AsO₂, CdO₂ at 1.6 Å, AsO₂ at 3.1 Å"], "other_endings": [], "bonding": "shortest distance across 3.02 Å (O–Tl, the film's atom first); contacts within 1.17 times their covalent radii and 0.7 Å of both atoms' shortest: none", "structure": {"cell_A": [[6.857, 0.0, 0.0], [0.0, 6.857, 0.0], [0.0, 0.0, 56.0]], "symbols": "Tl Cl Pt Cl Cl Cl Cl Cl Tl Tl Cl Pt Cl Cl Cl Cl Cl Tl Tl Cl Pt Cl Cl Cl Cl Cl Tl Tl Cl Pt Cl Cl Cl Cl Cl Tl O O As Cd O O As O O O O As Cd O O As O O O O As Cd O O As O O O O As Cd O O As O O O O As Cd O O As O O O O As Cd O O As O O O O As Cd O O As O O O O As Cd O O As O O O O As Cd O O As O O O O As Cd O O As O O", "substrate_atoms": 36, "positions_from_the_learned_potential_A": [[3.41, 6.86, 6.97], [3.42, 3.42, 6.65], [3.43, 3.42, 8.98], [1.77, 5.07, 9.01], [5.07, 1.77, 9.0], [1.78, 1.76, 9.01], [5.06, 5.08, 9.0], [3.43, 3.42, 11.32], [0.01, 3.43, 11.43], [3.43, 6.85, 11.5], [6.86, 6.86, 11.57], [0.0, 0.0, 13.91], [5.21, 1.65, 13.91], [1.65, 5.21, 13.91], [5.21, 5.21, 13.91], [1.65, 1.65, 13.91], [0.0, 0.0, 16.24], [3.43, 0.0, 16.33], [0.0, 3.43, 16.33], [3.43, 3.43, 16.43], [3.43, 3.43, 18.76], [1.78, 5.07, 18.76], [5.07, 1.78, 18.76], [1.78, 1.78, 18.76], [5.07, 5.07, 18.76], [3.43, 3.43, 21.08], [0.01, 3.44, 21.3], [3.44, 0.01, 21.35], [0.0, 0.01, 21.32], [0.01, 0.01, 23.66], [5.21, 1.65, 23.63], [1.67, 5.23, 23.62], [5.23, 5.22, 23.64], [1.65, 1.67, 23.63], [0.02, 0.02, 25.99], [0.04, 3.45, 26.09], [5.07, 0.23, 49.35], [5.34, 3.27, 49.34], [5.2, 1.75, 48.74], [5.21, 5.17, 47.74], [4.0, 1.96, 47.41], [6.41, 1.53, 47.41], [5.21, 1.75, 46.0], [5.54, 3.54, 45.89], [4.87, 6.81, 45.89], [6.57, 1.67, 44.81], [3.84, 1.82, 44.8], [0.07, 3.46, 44.66], [0.06, 0.03, 43.27], [5.77, 3.74, 43.26], [4.65, 6.6, 43.26], [3.49, 0.03, 41.86], [3.84, 1.82, 41.68], [6.57, 1.67, 41.69], [4.87, 6.81, 40.65], [5.55, 3.54, 40.64], [5.21, 1.74, 40.46], [5.21, 5.17, 39.06], [4.06, 2.03, 39.06], [6.36, 1.46, 39.06], [5.21, 1.74, 37.65], [5.56, 3.54, 37.48], [4.85, 6.81, 37.48], [6.58, 1.67, 36.44], [3.83, 1.82, 36.44], [0.06, 3.46, 36.26], [0.06, 0.03, 34.86], [5.77, 3.74, 34.85], [4.65, 6.6, 34.85], [3.49, 0.03, 33.47], [3.83, 1.83, 33.27], [6.57, 1.68, 33.29], [4.87, 6.81, 32.26], [5.55, 3.54, 32.2], [5.21, 1.75, 32.08], [1.79, 1.73, 30.68], [4.05, 1.94, 30.64], [6.4, 1.47, 30.69], [5.2, 1.39, 29.34], [5.38, 2.61, 28.29], [5.03, 6.63, 29.01], [1.64, 3.66, 49.35], [1.91, 6.7, 49.34], [1.78, 5.18, 48.74], [1.78, 1.75, 47.74], [0.58, 5.39, 47.41], [2.98, 4.96, 47.41], [1.78, 5.17, 46.0], [2.12, 0.11, 45.89], [1.44, 3.38, 45.89], [3.15, 5.1, 44.81], [0.42, 5.25, 44.8], [3.49, 0.03, 44.66], [3.49, 3.46, 43.27], [2.34, 0.31, 43.26], [1.22, 3.18, 43.26], [0.06, 3.46, 41.86], [0.41, 5.25, 41.68], [3.14, 5.09, 41.69], [1.44, 3.38, 40.65], [2.12, 0.11, 40.64], [1.78, 5.17, 40.46], [1.78, 1.74, 39.06], [0.63, 5.45, 39.06], [2.93, 4.89, 39.06], [1.78, 5.17, 37.65], [2.13, 0.11, 37.48], [1.43, 3.38, 37.48], [3.15, 5.09, 36.44], [0.41, 5.25, 36.44], [3.49, 0.03, 36.26], [3.49, 3.46, 34.86], [2.34, 0.31, 34.85], [1.22, 3.18, 34.85], [0.07, 3.46, 33.47], [0.42, 5.24, 33.29], [3.16, 5.08, 33.27], [1.43, 3.38, 32.2], [2.12, 0.1, 32.25], [1.78, 5.17, 32.08], [5.19, 5.19, 30.69], [0.59, 5.45, 30.69], [2.94, 4.97, 30.64], [1.78, 5.52, 29.34], [1.95, 0.28, 29.01], [1.6, 4.29, 28.3]], "relaxed_positions_A": [[3.41, 6.86, 6.97], [3.42, 3.42, 6.65], [3.43, 3.42, 8.98], [1.77, 5.07, 9.01], [5.07, 1.77, 9.0], [1.78, 1.76, 9.01], [5.06, 5.08, 9.0], [3.43, 3.42, 11.32], [0.01, 3.43, 11.43], [3.43, 6.85, 11.5], [6.86, 6.86, 11.57], [0.0, 0.0, 13.91], [5.21, 1.65, 13.91], [1.65, 5.21, 13.91], [5.21, 5.21, 13.91], [1.65, 1.65, 13.91], [0.0, 0.0, 16.24], [3.43, 0.0, 16.33], [0.0, 3.43, 16.33], [3.43, 3.43, 16.43], [3.43, 3.43, 18.76], [1.78, 5.07, 18.76], [5.07, 1.78, 18.76], [1.78, 1.78, 18.76], [5.07, 5.07, 18.76], [3.43, 3.43, 21.09], [0.01, 3.44, 21.24], [3.44, 0.01, 21.28], [0.0, 0.01, 21.42], [0.01, 0.01, 23.75], [5.22, 1.66, 23.73], [1.67, 5.23, 23.72], [5.23, 5.21, 23.73], [1.65, 1.67, 23.72], [0.02, 0.02, 26.09], [0.03, 3.45, 25.75], [5.07, 0.23, 49.29], [5.34, 3.27, 49.28], [5.2, 1.75, 48.67], [5.2, 5.17, 47.67], [4.0, 1.96, 47.34], [6.4, 1.53, 47.34], [5.2, 1.74, 45.93], [5.54, 3.54, 45.82], [4.87, 6.8, 45.82], [6.57, 1.67, 44.74], [3.84, 1.82, 44.74], [0.06, 3.46, 44.6], [0.06, 0.03, 43.2], [5.77, 3.74, 43.19], [4.64, 6.6, 43.19], [3.49, 0.03, 41.79], [3.84, 1.82, 41.62], [6.57, 1.66, 41.62], [4.86, 6.81, 40.58], [5.55, 3.53, 40.58], [5.2, 1.74, 40.39], [5.2, 5.17, 38.99], [4.05, 2.02, 38.99], [6.36, 1.46, 38.99], [5.2, 1.74, 37.59], [5.55, 3.53, 37.41], [4.85, 6.81, 37.42], [6.58, 1.66, 36.38], [3.83, 1.82, 36.37], [0.06, 3.46, 36.19], [0.06, 0.03, 34.79], [5.77, 3.74, 34.79], [4.64, 6.6, 34.79], [3.49, 0.03, 33.39], [3.83, 1.83, 33.21], [6.57, 1.68, 33.23], [4.87, 6.81, 32.19], [5.55, 3.54, 32.14], [5.21, 1.74, 32.0], [1.79, 1.74, 30.55], [4.05, 1.95, 30.58], [6.4, 1.47, 30.63], [5.22, 1.43, 29.25], [5.42, 2.7, 28.28], [5.03, 6.67, 28.93], [1.64, 3.65, 49.29], [1.91, 6.7, 49.28], [1.77, 5.17, 48.67], [1.77, 1.74, 47.67], [0.57, 5.39, 47.34], [2.97, 4.96, 47.34], [1.78, 5.17, 45.93], [2.11, 0.11, 45.82], [1.44, 3.38, 45.82], [3.14, 5.09, 44.74], [0.41, 5.25, 44.74], [3.49, 0.03, 44.6], [3.49, 3.46, 43.2], [2.34, 0.31, 43.19], [1.22, 3.17, 43.19], [0.06, 3.46, 41.79], [0.41, 5.25, 41.62], [3.14, 5.09, 41.62], [1.44, 3.38, 40.58], [2.12, 0.1, 40.58], [1.78, 5.17, 40.39], [1.77, 1.74, 38.99], [0.62, 5.45, 38.99], [2.93, 4.89, 38.99], [1.78, 5.17, 37.59], [2.13, 0.11, 37.41], [1.42, 3.38, 37.42], [3.15, 5.09, 36.38], [0.4, 5.25, 36.37], [3.49, 0.03, 36.19], [3.49, 3.46, 34.79], [2.34, 0.31, 34.79], [1.22, 3.17, 34.79], [0.06, 3.46, 33.39], [0.42, 5.24, 33.22], [3.15, 5.09, 33.21], [1.44, 3.38, 32.14], [2.11, 0.11, 32.19], [1.78, 5.17, 32.0], [5.19, 5.17, 30.55], [0.58, 5.45, 30.64], [2.93, 4.97, 30.58], [1.76, 5.49, 29.25], [1.95, 0.24, 28.93], [1.56, 4.21, 28.28]], "largest_force_eV_per_A": 0.051}, "notes_on_the_results": {"warnings": ["Tl₂PtCl₆'s bare levels, and so the dipole, are those of its partly filled plane, and may be far from a real surface's. So may the line-up, where the crystals hardly bond.", "The slab of CdAs₂O₆ carries a field, by which its levels are put 0.26 eV lower at the interface than in its middle. The values are less sure for that.", "In r²SCAN's narrower gaps the two crystals' bands overlap, so charge that passes between them may make the offsets too small.", "Alone, the slab of CdAs₂O₆ has rearranged, moving an atom of O by 1.2 Å, much as in the joined cell. Its bare levels are that slab's, and the work is measured against it."]}, "run_times": ["structure search with the learned potential PET-MAD and D3 (126 atoms): 450 s on 16 vCPUs (AMD EPYC).", "r²SCAN+rVV10 potentials and edges of a bulk crystal in our DFT code, 2 runs (9 atoms): 6 to 7 s each on 16 vCPUs (AMD EPYC).", "HSE06 band edges of a bulk crystal in our DFT code, 2 runs (9 atoms): 12 s each on 16 vCPUs (AMD EPYC).", "r²SCAN+rVV10 relaxation of a slab in our DFT code, 3 runs (36 to 126 atoms): 28 to 345 s each on 16 vCPUs (Intel Xeon).", "r²SCAN+rVV10 single point of a slab in our DFT code, 3 runs (36 to 126 atoms): 47 to 193 s each on 16 vCPUs (Intel Xeon)."]}